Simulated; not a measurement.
{"formula": "Rb2CmNb2O7", "space_group": "Cmcm", "property": "magnetic ground state among collinear orders", "method": {"name": "r²SCAN", "program": "dft", "known_error": "On compounds of Ce, Yb and the actinides in our tests, it told rightly whether a magnet has a net moment or is an antiferromagnet in 29 of 41, and gave moments to 30 of 43 that have no magnetic order."}, "notes": ["The moments are spins alone, and a site's is that within a sphere whose radius is about 0.4 of its atom's shortest bond.", "The values with spin–orbit coupling rest on a further run, with no atom moved and the spins started along c. All the others leave it out.", "Nearly all the compounds of Cm from which the hull is built are copies of like elements' compounds, so a missing competing phase is likelier than usual.", "Without a U, r²SCAN can turn an insulating oxide or halide with moments into a metal.", "r²SCAN can choose the wrong magnetic order in a metal."], "caution": "Some of these results are doubtful; see the notes after them.", "structure": {"cell": {"a": 22.467, "b": 5.669, "c": 5.647}, "sites": [["Rb", "8g", 0.193, 0.226, 0.25], ["Cm", "4c", 0, 0.2461, 0.25], ["Nb", "8g", 0.0925, 0.75, 0.25], ["O", "4c", 0, 0.8276, 0.25], ["O", "8e", 0.0913, 0, 0], ["O", "8e", 0.4326, 0, 0], ["O", "8g", 0.174, 0.7092, 0.25]], "relaxed_in": "r²SCAN", "starting_structure": "a guess, made by putting other elements into another crystal's structure, with its cell estimated from like compounds, by learned potentials and a fit to DFT's volumes"}, "values": {"magnetic_order": "antiferromagnetic", "kind_of_order_is_decided_in_this_method": true, "net_moment_μB_per_formula_unit": 0.0, "site_moments_μB": {"Cm": [6.42, -6.42], "Nb": [0.08, -0.08]}, "with_spin_orbit": {"sizes_of_spin_moments_μB": {"Cm": 6.25}}, "without_it_on_the_same_k_points": {"sizes_of_spin_moments_μB": {"Cm": 6.42}}, "list_of_orders": [{"order": "the ground state's order (spins opposed in half of the Cm–Cm pairs at 3.97 Å, half at 4.03 Å, all at 5.65 Å, all at 5.67 Å and half at 11.58 Å)", "energy_meV_per_magnetic_atom": -9.1}, {"order": "spins opposed in half of the Cm–Cm pairs at 3.97 Å, half at 4.03 Å, all at 5.65 Å, none at 5.67 Å and half at 11.58 Å", "energy_meV_per_magnetic_atom": -4.6}, {"order": "parallel spins", "energy_meV_per_magnetic_atom": 0}, {"order": "spins opposed in none of the Cm–Cm pairs at 3.97 Å, none at 4.03 Å, none at 5.65 Å, none at 5.67 Å and all at 11.58 Å", "energy_meV_per_magnetic_atom": 0.1}]}, "ground_state": {"method": "r²SCAN", "program": "dft", "energy_above_hull_meV_per_atom": 2}, "notes_on_the_results": {"notes": ["By their coarse meshes of k-points, the list's energies can be several meV off.", "Spins are opposed in half of the Cm–Cm pairs at 3.97 Å and in half at 4.03 Å. The spins form alternating (111) layers, 3.9 Å apart. The pairs that O bridges at over 140° are Cm–O–Cm at 5.65 Å (163°), all opposed.", "This is the lowest state found from 13 collinear starts. The list's distances and energies, per Cm, are from rougher runs with fewer k-points, on the structure relaxed from parallel spins. With the full k-points, and relaxed only where that promised a gain, this state lies 7.8 meV per Cm below parallel spins. Relaxing this order promised next to no gain, so its structure is the one to which the parallel start relaxed. The list leaves out further states, from +4.3 up.", "The ground state's Fermi level lies about 1.2 eV above a gap of about 2.4 eV, with 4 electrons between them for every 48 atoms."]}}